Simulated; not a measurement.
{"material": "Fm-3m TaN(100) on Pnma Tl₂BeF₄(001)", "family": "metals on semiconductors and insulators", "design": {"substrate": "Tl2BeF4", "film": "TaN Fm-3m", "fit": 1}, "method": "One abrupt interface between two stoichiometric slabs in vacuum, at 0 K, with the film strained to the substrate. Indices are on the axes of each space group's standard setting. Each crystal was relaxed beforehand in r²SCAN+rVV10 in VASP. The learned potential PET-MAD ranked its faces and endings, and with D3 chose the arrangement, and but for magnetic metals and some other magnets set the film's thinning and inner displacements and each slab's far face, which DFT holds as they are. r²SCAN+rVV10 in our DFT code (PAW, 480 eV, dipole correction) relaxed up to 6 Å on each side of the interface, and the same atoms of each slab alone, for up to three pairs of endings. The values are those of the pair with the highest work of separation less the cost of its two cuts, which is the potential's less what the bare slabs gain in DFT. Band edges are those of the unstrained bulk crystals in HSE06, plus any spin–orbit shift from r²SCAN in VASP, lined up by the atoms' potentials in each slab's middle, and followed to the interface along any field there.", "check_against_measurements": {"summary": "The barriers were compared with published measurements on 249 pairs, whatever face was measured and with a pair's two barriers related by its measured gap, and were 0.45 eV off for electrons and 0.53 for holes (root mean square), with the largest misses on wide gaps. Their differences between two substrates under one metal beat predicting none, though for electrons only narrowly without the gaps of over 5 eV, but those between two metals on one substrate didn't: they were 0.44 eV off against 0.38, though 70% of those measured at 0.2 eV or more had the right sign. The works were compared with those of 62 pairs, mostly from liquid drops on ceramics or glass and then raised by 28% (the median by which the solid metals' calculated surface energies exceed their liquids' measured surface tensions), and were 0.76 J/m² too high on average, most of all on nitrides, SiC and diamond, and their differences were worse than predicting none (1.04 against 0.54 J/m²). The dipole is unchecked. Where two metals' barriers were calculated to differ by 0.65 eV or more, the measured difference was typically a third of that, so a ranking of metals is the calculation's, and may not hold in real contacts. The 25 electron barriers that were calculated at 0.6 eV or less, with 1.5 eV or more for holes, were 0.5 eV too low on average. About a fifth of the library was added after this comparison: most of its magnets, ordered alloys and semimetals, every crystal of over 24 atoms, and those with Pr, Nd or a noble gas. Eleven electron barriers with those metals, seven of them Cr's, were then 0.77 eV off, or 0.43 without Cr on BN, which was 2.2 eV too low. Three more were stopped unfinished.", "properties": {"electron barrier": {"bar": "missed, with an error in a change of substrate of 0.63 eV, against a bar of 0.40 and 1.31 for predicting no change", "least_change_taken_as_resolved": "0.65 eV"}, "hole barrier": {"bar": "missed, with an error in a change of substrate of 0.80 eV, against a bar of 0.40 and 1.71 for predicting no change", "least_change_taken_as_resolved": "0.8 eV"}}, "failed": {"a barrier's change between two metals on one substrate": "an error of 0.44 eV, against a bar of 0.40 and 0.38 for predicting no change", "work of separation": "an error in a change of 1.04 J/m², against a bar of 0.45 and 0.54 for predicting no change"}}, "known_limit": "Against measurements of liquid metals on crystals with a gap, this method's works of separation did worse than predicting no change. They are those of ideal, clean faces, and can be many times the measured ones, above all on diamond, SiC and nitrides.", "warnings": ["Only those faces of Tl₂BeF₄ that have small cells were tried, so it may have one of lower energy.", "Nothing tests how far the two crystals would react in time, or whether this interface could be grown. Other faces, endings or oxygen contents can give very different values."], "caution": "Some of these results are doubtful; see the notes after them.", "substrate": {"formula": "Tl2BeF4", "space_group": "Pnma", "lattice_lengths_A": [7.598, 5.732, 10.187], "face": "(001)", "cells_in_the_ending": 1, "outer_planes_before_relaxing": "Tl, F₂ at 0.4 Å, TlBeF₂ at 1.1 Å, TlBeF₂ at 2.8 Å", "on_the_relaxed_bare_face": "each element's outermost atom lies at a depth of 0.0 Å for Tl, 1.1 Å for F and 1.7 Å for Be", "hse06_gap_eV": 5.07, "r2scan_rvv10_gap_without_spin_orbit_coupling_eV": 4.61, "spin_orbit_coupling_included": true, "bare_ionisation_energy_eV": 6.86, "bare_electron_affinity_eV": 1.79}, "film": {"formula": "TaN", "space_group": "Fm-3m", "lattice_lengths_A": [4.389, 4.389, 4.389], "face": "(100)", "cells_in_the_ending": 1, "outer_planes_before_relaxing": "TaN, TaN at 2.2 Å", "on_the_relaxed_bare_face": "each element's outermost atom lies at a depth of 0.0 Å for N and 0.4 Å for Ta", "note": "The lattice lengths are the unstrained crystal's, and the bare levels the strained film's.", "bare_work_function_eV": 2.97}, "fit": "9 cells of TaN(100) on 2 of Tl₂BeF₄(001), with [02-1] along [1-10], in 87.1 Å² and 220 atoms; the film is strained by +3.9% and −3.3% in the plane and +0.2% along its normal", "values": {"electron_barrier_eV": 1.09, "hole_barrier_eV": 3.98, "work_of_separation_J_per_m2": 0.81, "shortest_distance_across_A": 2.13, "interface_dipole_eV": 0.09}, "standard_errors": {}, "definitions": {"electron_barrier_eV": "The substrate's conduction edge less the Fermi level.", "hole_barrier_eV": "The Fermi level less the substrate's valence edge.", "work_of_separation_J_per_m2": "The energy to part the interface into two relaxed slabs, with the film still strained.", "shortest_distance_across_A": "The shortest distance between an atom of the substrate and one of the film.", "interface_dipole_eV": "How far joining raises the film's levels against the substrate's, from where a common vacuum level puts them."}, "search": ["the learned potential PET-MAD, with D3's dispersion, relaxed 32 placings, and has a work of separation of 0.68 J/m² for this one", "Tl₂BeF₄ ends, before relaxing and in one cell of its face, in Tl, F₂ at 0.4 Å, TlBeF₂ at 1.1 Å, TlBeF₂ at 2.8 Å", "TaN ends, before relaxing and in one cell of its face, in TaN, TaN at 2.2 Å"], "other_endings": [], "bonding": "shortest distance across 2.13 Å (Ta–F, the film's atom first); contacts within 1.17 times their covalent radii and 0.7 Å of both atoms' shortest: Ta–F 3.4 per nm² at 2.13–2.18 Å, Ta–Tl 4.6 per nm² at 3.02–3.60 Å", "structure": {"cell_A": [[5.732, 7.598, 0.0], [-5.732, 7.598, 0.0], [0.0, 0.0, 48.0]], "symbols": "Tl F F Tl F Be F F Be F Tl F F Tl Tl F F Tl F Be F F Be F Tl F F Tl Tl F F Tl F Be F F Be F Tl F F Tl Tl F F Tl F Be F F Be F Tl F F Tl Tl F F Tl F Be F F Be F Tl F F Tl Tl F F Tl F Be F F Be F Tl F F Tl Tl F F Tl F Be F F Be F Tl F F Tl Tl F F Tl F Be F F Be F Tl F F Tl Ta N Ta N Ta N Ta N Ta N Ta N Ta N Ta N Ta N Ta N Ta N Ta N Ta N Ta N Ta N Ta N Ta N Ta N Ta N Ta N Ta N Ta N Ta N Ta N Ta N Ta N Ta N Ta N Ta N Ta N Ta N Ta N Ta N Ta N Ta N Ta N Ta N Ta N Ta N Ta N Ta N Ta N Ta N Ta N Ta N Ta N Ta N Ta N Ta N Ta N Ta N Ta N Ta N Ta N", "substrate_atoms": 112, "positions_from_the_learned_potential_A": [[1.44, 7.38, 7.38], [-0.14, 13.02, 8.03], [3.01, 5.4, 8.02], [-1.43, 10.36, 8.47], [4.29, 7.51, 8.6], [4.3, 5.96, 8.66], [1.43, 2.25, 8.61], [-1.43, 13.01, 10.14], [-4.3, 9.39, 10.08], [-4.31, 7.84, 10.14], [1.43, 5.03, 10.35], [0.16, 2.38, 10.78], [-3.03, 9.97, 10.78], [-1.44, 7.77, 11.36], [-1.43, 11.5, 12.62], [0.16, 6.2, 13.06], [2.7, 6.2, 13.06], [-4.3, 8.85, 13.64], [1.43, 4.07, 13.64], [1.43, 5.61, 13.73], [-1.43, 9.08, 13.91], [1.43, 6.11, 15.22], [-1.43, 9.58, 15.39], [-1.43, 11.13, 15.48], [4.3, 6.34, 15.49], [-0.16, 9.0, 16.07], [-2.7, 9.0, 16.07], [1.43, 3.7, 16.5], [1.43, 7.5, 17.71], [-0.16, 12.8, 18.15], [3.03, 5.2, 18.15], [-1.43, 10.14, 18.73], [4.3, 7.33, 18.74], [4.3, 5.78, 18.83], [1.43, 2.32, 19.0], [-1.43, 12.88, 20.31], [-4.3, 9.41, 20.49], [-4.3, 7.87, 20.57], [1.43, 5.05, 20.58], [0.16, 2.4, 21.16], [-3.03, 10.0, 21.16], [-1.44, 7.67, 21.55], [-1.46, 11.4, 22.93], [0.19, 6.3, 23.47], [2.75, 6.21, 23.44], [-4.33, 8.85, 23.69], [1.39, 4.07, 23.58], [1.45, 5.56, 23.99], [-0.57, 8.94, 25.31], [1.48, 5.71, 25.54], [-1.15, 9.89, 26.37], [-1.86, 11.07, 25.73], [4.22, 6.33, 25.88], [-0.03, 10.46, 27.34], [-2.14, 9.0, 27.28], [1.37, 3.2, 26.47], [-4.29, 7.38, 7.38], [-0.14, 5.42, 8.03], [-2.73, 5.4, 8.02], [-1.43, 2.76, 8.47], [-1.44, 7.51, 8.6], [-1.44, 5.96, 8.66], [1.43, 9.85, 8.61], [-1.43, 5.41, 10.14], [1.43, 9.39, 10.08], [1.43, 7.84, 10.14], [1.43, 12.63, 10.35], [0.16, 9.98, 10.78], [2.7, 9.97, 10.78], [4.3, 7.77, 11.36], [-1.43, 3.9, 12.62], [0.16, 13.79, 13.06], [-3.03, 6.2, 13.06], [1.43, 8.85, 13.64], [1.43, 11.67, 13.64], [1.43, 13.21, 13.73], [4.3, 9.08, 13.91], [-4.3, 6.11, 15.22], [-1.43, 1.98, 15.39], [-1.43, 3.53, 15.48], [-1.43, 6.34, 15.49], [-0.16, 1.4, 16.07], [3.03, 9.0, 16.07], [1.43, 11.3, 16.5], [-4.3, 7.5, 17.71], [-0.16, 5.2, 18.15], [-2.7, 5.2, 18.15], [-1.43, 2.54, 18.73], [-1.43, 7.33, 18.74], [-1.43, 5.78, 18.83], [1.43, 9.91, 19.0], [-1.43, 5.28, 20.31], [1.43, 9.41, 20.49], [1.43, 7.87, 20.57], [1.43, 12.65, 20.58], [0.16, 10.0, 21.16], [2.7, 10.0, 21.16], [4.29, 7.67, 21.54], [-1.42, 3.95, 22.83], [0.1, 13.63, 23.08], [-3.09, 6.11, 23.15], [1.49, 8.89, 23.67], [1.39, 11.76, 24.23], [1.36, 13.3, 23.91], [4.73, 8.8, 24.79], [-4.46, 6.48, 25.26], [4.1, 9.72, 25.85], [-1.32, 3.6, 25.52], [-0.96, 6.49, 26.12], [-0.99, 1.87, 27.28], [2.6, 9.46, 25.95], [2.08, 11.94, 26.61], [-1.1, 4.33, 40.27], [-3.33, 4.75, 40.62], [-3.16, 4.67, 38.35], [-0.93, 4.25, 38.11], [-1.07, 4.3, 35.92], [-3.32, 4.72, 36.09], [-2.99, 4.62, 33.92], [-0.85, 4.2, 33.63], [-0.9, 4.2, 31.41], [-3.19, 4.68, 31.66], [-2.86, 4.6, 29.51], [-0.8, 4.19, 29.08], [1.44, 6.02, 40.27], [-0.78, 6.44, 40.62], [-0.61, 6.36, 38.35], [1.62, 5.93, 38.11], [1.48, 5.98, 35.92], [-0.77, 6.41, 36.09], [-0.46, 6.3, 33.93], [1.79, 5.86, 33.68], [1.66, 5.88, 31.45], [-0.53, 6.32, 31.68], [-0.4, 6.29, 29.51], [1.74, 5.88, 29.13], [3.99, 7.71, 40.27], [1.76, 8.13, 40.62], [1.94, 8.05, 38.35], [4.17, 7.62, 38.11], [4.03, 7.67, 35.92], [1.77, 8.1, 36.09], [2.03, 7.98, 33.92], [4.22, 7.59, 33.66], [4.3, 7.59, 31.45], [1.98, 8.02, 31.67], [2.16, 7.96, 29.53], [4.29, 7.53, 29.13], [0.81, 1.8, 40.27], [-1.42, 2.22, 40.62], [-1.25, 2.14, 38.35], [0.98, 1.71, 38.11], [0.84, 1.76, 35.92], [-1.41, 2.19, 36.09], [-1.05, 2.08, 33.91], [1.19, 1.63, 33.71], [0.91, 1.67, 31.5], [-1.24, 2.11, 31.69], [-1.11, 2.04, 29.4], [1.15, 1.63, 29.32], [-2.38, 11.08, 40.27], [1.13, 3.91, 40.62], [1.3, 3.83, 38.35], [-2.2, 11.0, 38.11], [-2.34, 11.05, 35.92], [1.14, 3.88, 36.09], [1.31, 3.77, 33.91], [-2.22, 10.99, 33.69], [-1.98, 10.93, 31.5], [1.41, 3.74, 31.67], [1.28, 3.81, 29.51], [-2.19, 10.99, 29.32], [0.17, 12.77, 40.27], [3.67, 5.59, 40.62], [3.85, 5.52, 38.35], [0.35, 12.69, 38.11], [0.21, 12.74, 35.92], [3.68, 5.57, 36.09], [4.06, 5.46, 33.9], [0.57, 12.61, 33.72], [0.28, 12.63, 31.53], [3.81, 5.49, 31.69], [3.87, 5.48, 29.54], [0.45, 12.62, 29.35], [-3.01, 6.86, 40.27], [-5.24, 7.28, 40.62], [-5.07, 7.21, 38.35], [-2.84, 6.78, 38.11], [-2.98, 6.83, 35.92], [-5.23, 7.25, 36.09], [-5.04, 7.15, 33.91], [-2.73, 6.75, 33.69], [-2.69, 6.77, 31.47], [-4.91, 7.12, 31.71], [-5.05, 7.13, 29.57], [-2.74, 6.72, 29.25], [-0.47, 8.55, 40.27], [-2.69, 8.97, 40.62], [-2.52, 8.89, 38.35], [-0.29, 8.47, 38.11], [-0.43, 8.52, 35.92], [-2.68, 8.94, 36.09], [-2.32, 8.85, 33.88], [-0.12, 8.4, 33.68], [-0.37, 8.47, 31.47], [-2.61, 8.9, 31.66], [-2.29, 8.82, 29.43], [-0.05, 8.36, 29.26], [2.08, 10.24, 40.27], [-0.15, 10.66, 40.62], [0.03, 10.58, 38.35], [2.26, 10.16, 38.11], [2.12, 10.2, 35.92], [-0.14, 10.63, 36.09], [0.03, 10.53, 33.91], [2.38, 10.1, 33.7], [2.38, 10.14, 31.46], [0.23, 10.51, 31.7], [0.08, 10.51, 29.47], [2.37, 10.1, 29.25]], "relaxed_positions_A": [[1.44, 7.38, 7.38], [-0.14, 13.02, 8.03], [3.01, 5.4, 8.02], [-1.43, 10.36, 8.47], [4.29, 7.51, 8.6], [4.3, 5.96, 8.66], [1.43, 2.25, 8.61], [-1.43, 13.01, 10.14], [-4.3, 9.39, 10.08], [-4.31, 7.84, 10.14], [1.43, 5.03, 10.35], [0.16, 2.38, 10.78], [-3.03, 9.97, 10.78], [-1.44, 7.77, 11.36], [-1.43, 11.5, 12.62], [0.16, 6.2, 13.06], [2.7, 6.2, 13.06], [-4.3, 8.85, 13.64], [1.43, 4.07, 13.64], [1.43, 5.61, 13.73], [-1.43, 9.08, 13.91], [1.43, 6.11, 15.22], [-1.43, 9.58, 15.39], [-1.43, 11.13, 15.48], [4.3, 6.34, 15.49], [-0.16, 9.0, 16.07], [-2.7, 9.0, 16.07], [1.43, 3.7, 16.5], [1.43, 7.5, 17.71], [-0.16, 12.8, 18.15], [3.03, 5.2, 18.15], [-1.43, 10.14, 18.73], [4.3, 7.33, 18.74], [4.3, 5.78, 18.83], [1.43, 2.32, 19.0], [-1.43, 12.88, 20.31], [-4.3, 9.41, 20.49], [-4.3, 7.87, 20.57], [1.43, 5.05, 20.58], [0.16, 2.4, 21.16], [-3.03, 10.0, 21.16], [-1.47, 7.66, 21.64], [-1.51, 11.31, 22.98], [0.27, 6.33, 23.29], [2.84, 6.14, 23.42], [-4.34, 8.84, 23.8], [1.38, 4.08, 23.43], [1.47, 5.55, 23.89], [-0.54, 9.04, 25.17], [1.44, 5.67, 25.44], [-1.01, 9.94, 26.3], [-1.7, 11.21, 25.8], [4.05, 6.43, 25.95], [0.17, 10.42, 27.23], [-1.98, 9.02, 27.19], [1.52, 3.12, 26.4], [-4.29, 7.38, 7.38], [-0.14, 5.42, 8.03], [-2.73, 5.4, 8.02], [-1.43, 2.76, 8.47], [-1.44, 7.51, 8.6], [-1.44, 5.96, 8.66], [1.43, 9.85, 8.61], [-1.43, 5.41, 10.14], [1.43, 9.39, 10.08], [1.43, 7.84, 10.14], [1.43, 12.63, 10.35], [0.16, 9.98, 10.78], [2.7, 9.97, 10.78], [4.3, 7.77, 11.36], [-1.43, 3.9, 12.62], [0.16, 13.79, 13.06], [-3.03, 6.2, 13.06], [1.43, 8.85, 13.64], [1.43, 11.67, 13.64], [1.43, 13.21, 13.73], [4.3, 9.08, 13.91], [-4.3, 6.11, 15.22], [-1.43, 1.98, 15.39], [-1.43, 3.53, 15.48], [-1.43, 6.34, 15.49], [-0.16, 1.4, 16.07], [3.03, 9.0, 16.07], [1.43, 11.3, 16.5], [-4.3, 7.5, 17.71], [-0.16, 5.2, 18.15], [-2.7, 5.2, 18.15], [-1.43, 2.54, 18.73], [-1.43, 7.33, 18.74], [-1.43, 5.78, 18.83], [1.43, 9.91, 19.0], [-1.43, 5.28, 20.31], [1.43, 9.41, 20.49], [1.43, 7.87, 20.57], [1.43, 12.65, 20.58], [0.16, 10.0, 21.16], [2.7, 10.0, 21.16], [4.32, 7.66, 21.61], [-1.38, 3.96, 22.83], [0.07, 13.42, 22.87], [-3.17, 6.06, 23.2], [1.58, 8.92, 23.73], [1.33, 11.67, 24.2], [1.24, 13.2, 23.84], [4.67, 8.85, 24.69], [-4.79, 6.4, 25.14], [4.18, 9.77, 25.83], [-1.22, 3.65, 25.52], [-0.93, 6.51, 26.19], [-0.81, 1.86, 27.19], [2.68, 9.54, 26.03], [2.14, 12.07, 26.54], [-1.15, 4.35, 40.15], [-3.38, 4.77, 40.51], [-3.2, 4.7, 38.23], [-0.97, 4.27, 38.0], [-1.11, 4.32, 35.8], [-3.37, 4.74, 35.98], [-2.93, 4.6, 33.83], [-0.72, 4.18, 33.57], [-0.85, 4.24, 31.33], [-3.08, 4.7, 31.58], [-2.69, 4.56, 29.44], [-0.62, 4.19, 29.01], [1.4, 6.04, 40.15], [-0.83, 6.46, 40.51], [-0.65, 6.38, 38.23], [1.57, 5.96, 38.0], [1.44, 6.01, 35.8], [-0.82, 6.43, 35.98], [-0.37, 6.29, 33.83], [1.83, 5.86, 33.54], [1.8, 5.88, 31.31], [-0.43, 6.31, 31.55], [-0.11, 6.25, 29.39], [1.94, 5.89, 28.9], [3.95, 7.73, 40.15], [1.72, 8.15, 40.51], [1.89, 8.07, 38.23], [4.12, 7.65, 38.0], [3.98, 7.69, 35.8], [1.73, 8.12, 35.98], [2.14, 7.96, 33.81], [4.37, 7.56, 33.58], [4.27, 7.57, 31.36], [2.03, 8.04, 31.52], [2.28, 7.98, 29.42], [4.39, 7.57, 29.03], [0.76, 1.82, 40.15], [-1.47, 2.24, 40.51], [-1.29, 2.16, 38.23], [0.94, 1.74, 38.0], [0.8, 1.79, 35.8], [-1.46, 2.21, 35.98], [-1.02, 2.06, 33.84], [1.18, 1.65, 33.58], [0.95, 1.71, 31.34], [-1.17, 2.11, 31.6], [-0.89, 2.05, 29.33], [1.34, 1.6, 29.18], [-2.42, 11.1, 40.15], [1.08, 3.93, 40.51], [1.26, 3.85, 38.23], [-2.25, 11.02, 38.0], [-2.39, 11.07, 35.8], [1.09, 3.9, 35.98], [1.53, 3.75, 33.81], [-1.98, 10.93, 33.6], [-1.89, 10.9, 31.37], [1.51, 3.74, 31.49], [1.52, 3.81, 29.35], [-2.05, 10.99, 29.16], [0.12, 12.79, 40.15], [3.63, 5.62, 40.51], [3.8, 5.54, 38.23], [0.3, 12.71, 38.0], [0.16, 12.76, 35.8], [3.64, 5.59, 35.98], [4.07, 5.44, 33.83], [0.56, 12.62, 33.59], [0.41, 12.61, 31.37], [3.98, 5.44, 31.57], [4.04, 5.48, 29.42], [0.56, 12.64, 29.15], [-3.06, 6.88, 40.15], [-5.29, 7.3, 40.51], [-5.11, 7.23, 38.23], [-2.88, 6.8, 38.0], [-3.02, 6.85, 35.8], [-5.28, 7.28, 35.98], [-4.85, 7.13, 33.82], [-2.62, 6.71, 33.61], [-2.64, 6.79, 31.38], [-4.89, 7.15, 31.53], [-4.95, 7.14, 29.43], [-2.71, 6.71, 29.21], [-0.51, 8.57, 40.15], [-2.74, 8.99, 40.51], [-2.57, 8.92, 38.23], [-0.34, 8.49, 38.0], [-0.48, 8.54, 35.8], [-2.73, 8.97, 35.98], [-2.33, 8.83, 33.81], [-0.1, 8.4, 33.59], [-0.33, 8.42, 31.36], [-2.54, 8.9, 31.56], [-2.16, 8.82, 29.35], [0.07, 8.37, 29.19], [2.03, 10.26, 40.15], [-0.19, 10.68, 40.51], [-0.02, 10.6, 38.23], [2.21, 10.18, 38.0], [2.07, 10.23, 35.8], [-0.18, 10.65, 35.98], [0.27, 10.5, 33.82], [2.48, 10.08, 33.61], [2.46, 10.17, 31.4], [0.29, 10.46, 31.58], [0.17, 10.55, 29.36], [2.49, 10.1, 29.23]], "largest_force_eV_per_A": 0.072}, "notes_on_the_results": {"warnings": ["The joined cell has rearranged, moving an atom of F in Tl₂BeF₄ by 1.8 Å, and another search could end elsewhere."]}, "run_times": ["structure search with the learned potential PET-MAD and D3 (220 atoms): 708 s on 16 vCPUs (AMD EPYC).", "r²SCAN+rVV10 potentials and edges of a bulk crystal in our DFT code (28 atoms): 10 s on 16 vCPUs (AMD EPYC).", "HSE06 band edges of a bulk crystal in our DFT code (28 atoms): 10 s on 60 vCPUs (AMD EPYC).", "r²SCAN+rVV10 relaxation of a slab in our DFT code, 3 runs (108 to 220 atoms): 88 to 1,364 s each on 16 vCPUs (AMD EPYC, Intel Xeon).", "r²SCAN+rVV10 single point of a slab in our DFT code (220 atoms): 233 s on 60 vCPUs (AMD EPYC).", "r²SCAN+rVV10 single point of a slab in our DFT code, 2 runs (108 to 112 atoms): 106 to 113 s each on 16 vCPUs (AMD EPYC)."]}